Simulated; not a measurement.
{"formula": "Gd2Ir2O7", "space_group": "Fd-3m", "property": "Bader charges", "method": {"name": "r²SCAN, with Bader's analysis of the density", "program": "our DFT code", "known_error": "In our tests on over 100 crystals, our DFT code's and VASP's mean charges of an element differed by 0.01 e in the median, and by about 0.3 e at most, in perchlorates, where our DFT code's match a calculation with all the electrons."}, "notes": ["Sites are numbered by element in the order of the structure's list, and are given only where an element's atoms differ by 0.05 e or more.", "A Bader charge is not an oxidation state: in a salt it's usually smaller, and in an alloy it also counts how the atoms share the space.", "Our own script averages the atoms' charges, and gives any maximum of the density on a bond between two like atoms of a non-metal or metalloid to those atoms.", "Electrons between the atoms, as in an electride, count as an atom's unless the density has a maximum there.", "The values leave out spin–orbit coupling.", "The remaining notes are on the crystal's structure and ground state.", "Without a U, r²SCAN can turn an insulating oxide or halide with moments into a metal.", "The magnetic orders were compared without spin–orbit coupling, which is strong on Ir, and can change which is lowest.", "r²SCAN can give a metal moments that are too large, or that the real one lacks, and can choose the wrong order."], "caution": "The crystal's structure or ground state is in some doubt; see the notes after the results.", "structure": {"origin_choice": 2, "cell": {"a": 10.249}, "sites": [["Gd", "16c", 0, 0, 0], ["Ir", "16d", 0.5, 0.5, 0.5], ["O", "8a", 0.125, 0.125, 0.125], ["O", "48f", 0.4151, 0.125, 0.125]], "relaxed_in": "r²SCAN", "starting_structure": "a guess, made by putting other elements into another crystal's structure, and relaxing or resizing it with learned potentials"}, "values": {"mean_charges_e": {"Gd": 2.18, "Ir": 1.8, "O": -1.14}, "charges_of_unlike_sites_e": {"O1": -1.38, "O2": -1.1}, "mean_basin_volumes_Å3": {"Gd": 13.9, "Ir": 12.7, "O": 11.6}}, "ground_state": {"method": "r²SCAN", "program": "our DFT code", "energy_above_hull_meV_per_atom": 0, "magnetic_order": "ferromagnetic", "kind_of_order_is_decided_in_this_method": false}, "notes_on_the_results": {"notes": ["The remaining notes are on the crystal's structure and ground state.", "The magnetic order is undecided, since the lowest states are too close to rank with confidence.", "The Ir ions lie on a symmetry axis and, by a rough count from the net moment, may have their d level partly filled, and no run started from a Jahn–Teller distortion that alternates from ion to ion. So r²SCAN could have missed a gap that needs such a distortion, or an order of the orbitals or charges.", "Spin–orbit coupling takes the ground state's density of states at the Fermi level from 0.26 to 0.37 per eV per atom."]}, "run_times": {"this_property": ["Our DFT code, r²SCAN single point with Bader charges (22 atoms, 432 k-points, spin-polarised): 39 s on 16 vCPUs (AMD EPYC)."]}}